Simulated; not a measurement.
{"formula": "CdSb2F12", "space_group": "P-1", "property": "Bader charges", "method": {"name": "r²SCAN+rVV10, with Bader's analysis of the density", "program": "our DFT code", "known_error": "In our tests on over 100 crystals, our DFT code's and VASP's mean charges of an element differed by 0.01 e in the median, and by about 0.3 e at most, in perchlorates, where our DFT code's match a calculation with all the electrons."}, "notes": ["Sites are numbered by element in the order of the structure's list, and are given only where an element's atoms differ by 0.05 e or more.", "A Bader charge is not an oxidation state: in a salt it's usually smaller, and in an alloy it also counts how the atoms share the space.", "Our own script averages the atoms' charges, and gives any maximum of the density on a bond between two like atoms of a non-metal or metalloid to those atoms.", "The values leave out spin–orbit coupling.", "The remaining notes are on the crystal's structure and ground state.", "The gap of a halide in r²SCAN+rVV10 is typically 25 to 35% too narrow, by our tests."], "values": {"mean_charges_e": {"Cd": 1.59, "Sb": 3.4, "F": -0.7}, "charges_of_unlike_sites_e": {"F1": -0.68, "F2": -0.68, "F3": -0.73, "F4": -0.72, "F5": -0.67, "F6": -0.71}, "mean_basin_volumes_Å3": {"Cd": 14.1, "Sb": 8.3, "F": 14.6}}, "structure": {"cell": {"a": 5.02, "b": 5.552, "c": 8.598, "alpha": 105.06, "beta": 90.46, "gamma": 115.78}, "sites": [["Cd", "1a", 0, 0, 0], ["Sb", "2i", 0.2361, 0.4804, 0.7272], ["F", "2i", 0.1725, 0.7433, 0.2831], ["F", "2i", 0.1953, 0.7279, 0.6299], ["F", "2i", 0.2208, 0.7225, 0.9341], ["F", "2i", 0.2983, 0.2719, 0.861], ["F", "2i", 0.2939, 0.2563, 0.5434], ["F", "2i", 0.3383, 0.285, 0.2174]], "relaxed_in": "r²SCAN+rVV10", "starting_structure": "a guess, made by putting other elements into another crystal's structure, and relaxing or resizing it with learned potentials"}, "ground_state": {"method": "r²SCAN+rVV10", "program": "our DFT code", "energy_above_hull_meV_per_atom": 0, "magnetic_order": "none"}, "run_times": {"this_property": ["Our DFT code, r²SCAN+rVV10 single point with Bader charges (15 atoms, 224 k-points): 19 s on 16 vCPUs (Intel Xeon)."]}}